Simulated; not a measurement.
{"solid": "ZnCl2", "about": "A crystal that was tested as a rival to conductors in their atomic layer deposition. It may be unstable, or no solid at these temperatures. It was relaxed from 3 structures of databases, of which the lowest goes on, with no shaking. No other forms were searched, so this needn't be the lowest or the usual one.", "method": "Plane-wave PAW DFT, with no Hubbard U or spin–orbit coupling. rev-vdW-DF2 made the structures, and the other functionals are single points on those. Each energy had a search for lower electronic states, and is extrapolated to no smearing. optB88-vdW is close kin to rev-vdW-DF2, so their agreement shows little, and RPBE has no dispersion, which leaves layered and molecular crystals strained or unbound. Every functional's thermal terms come from rev-vdW-DF2's harmonic phonons (by phonopy), at a fixed volume, with no electronic, magnetic or configurational entropy. Melting, sublimation and other changes of phase are ignored.", "lab_check": "This sort of solid hasn't been checked against measurements here.", "formation_in_eV_an_atom": {"from": "solid Zn and Cl₂ as an ideal gas at 1 bar", "static_energy": {"rev-vdW-DF2": -1.279, "r²SCAN+rVV10": -1.425, "optB88-vdW": -1.347, "RPBE": -1.111}, "agreement_on_that": "The methods agree on the sign, and range over 0.31 eV an atom, or 24% of their mean.", "enthalpy_at_298_K": {"rev-vdW-DF2": -1.266, "r²SCAN+rVV10": -1.412, "optB88-vdW": -1.334, "RPBE": -1.098}, "free_energy_at_200_°C": {"rev-vdW-DF2": -1.012, "r²SCAN+rVV10": -1.158, "optB88-vdW": -1.08, "RPBE": -0.844}, "free_energy_at_300_°C": {"rev-vdW-DF2": -0.961, "r²SCAN+rVV10": -1.107, "optB88-vdW": -1.029, "RPBE": -0.792}, "free_energy_at_400_°C": {"rev-vdW-DF2": -0.91, "r²SCAN+rVV10": -1.056, "optB88-vdW": -0.978, "RPBE": -0.741}}, "in_rev-vdW-DF2": {"space_group": "P4_2/nmc (137)", "volume_in_Å³_an_atom": 24.37, "shortest_distances_in_Å": {"Cl–Zn": 2.296}, "structure": {"cell": {"a_Å": 3.692, "b_Å": 3.692, "c_Å": 10.729, "alpha": 90.0, "beta": 90.0, "gamma": 90.0}, "fractional_positions": "Zn 0.0000 0.0000 0.0000; Zn 0.5000 0.5000 0.5000; Cl 0.5000 0.0000 0.1273; Cl 0.0000 0.5000 0.3727; Cl 0.0000 0.5000 0.8727; Cl 0.5000 0.0000 0.6273"}, "other_forms": [{"space_group": "I-42d (122)", "higher_by_eV_an_atom": 0.002}, {"space_group": "Pna2_1 (33)", "higher_by_eV_an_atom": 0.005}], "phonons": {"atoms_in_the_supercell": 30, "highest_in_cm⁻¹_with_no_LO–TO_splitting": 303, "zero_point_energy_in_eV_an_atom": 0.031, "entropy_at_298_K_in_J/K_a_mole_of_formula_units": 110.1}}, "Kohn–Sham_gap_in_eV_on_the_k-mesh,_which_can_miss_the_band_edges_or_a_crossing": {"rev-vdW-DF2": 3.64, "r²SCAN+rVV10": 4.32, "optB88-vdW": 3.67, "RPBE": 3.99}, "doubts": ["Some of these results are doubtful; see the notes after them."], "notes_on_the_results": {"doubts": ["3.5% of its modes are imaginary, down to 43i cm⁻¹, so either this structure would distort or the supercell or its k-mesh is too small. They count as 50 cm⁻¹, which makes its entropy doubtful."]}, "run_times": ["rev-vdW-DF2 relaxation of a crystal, 3 runs (6 to 12 atoms): 8 to 23 s each on 16 vCPUs (AMD EPYC).", "rev-vdW-DF2 single point, with a search for lower electronic states, 3 runs (6 to 12 atoms): 5 to 10 s each on 16 vCPUs (AMD EPYC).", "r²SCAN+rVV10 single point, with a search for lower electronic states (6 atoms): 6 s on 16 vCPUs (AMD EPYC).", "optB88-vdW single point, with a search for lower electronic states (6 atoms): 7 s on 16 vCPUs (AMD EPYC).", "RPBE single point, with a search for lower electronic states (6 atoms): 5 s on 16 vCPUs (AMD EPYC).", "rev-vdW-DF2 forces for phonopy's finite displacements, in the DFT code (30 atoms): 18 s on 16 vCPUs (AMD EPYC)."]}